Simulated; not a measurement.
{"formula": "Ti2Ni2Al", "space_group": "P4_2/mnm", "property": "magnetic ground state among collinear orders", "method": {"name": "r²SCAN", "program": "dft", "known_error": "On metals of V to Ni other than oxides and halides in our tests, it told rightly whether a magnet has a net moment or is an antiferromagnet in 82 of 96, made strong magnets' net moments 14% too large on average, and gave moments to 13 of 22 that have no magnetic order. Its competing phases and elements may have used any of our builds. Put on one zero, their energies agreed within 0.13 meV per atom in nine of ten, but about one magnetic run in fifty ended in another state."}, "structure": {"cell": {"a": 6.712, "c": 6.113}, "sites": [["Ti", "4f", 0.1573, 0.1573, 0], ["Ti", "4g", 0.3175, 0.6825, 0], ["Ni", "8j", 0.371, 0.371, 0.2217], ["Al", "4d", 0, 0.5, 0.25]], "relaxed_in": "r²SCAN", "starting_structure": "a guess, made by putting other elements into another crystal's structure, and relaxing or resizing it with learned potentials"}, "values": {"magnetic_order": "none", "kind_of_order_is_decided_in_this_method": true, "net_moment_μB_per_formula_unit": 0.0}, "ground_state": {"method": "r²SCAN", "program": "dft", "energy_above_hull_meV_per_atom": 0}, "notes_on_the_results": {"notes": ["No lower state came from starting with parallel or opposed spins."]}}